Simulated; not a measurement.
{"series": "Adsorption of PH3 on monoclinic ZrO₂(001)", "what_changes": "how the surface is ended", "about": "These values are gathered from the members' own records, and the series may have further members that aren't given here. A pair of members is compared in the methods that have both. The methods disagree on it if two put it in opposite orders, each by more than any stated margin, and it's otherwise too close to tell if one is within that margin. Signs are counted likewise. A percentage is null where the mean size is within the margin. Agreement between methods doesn't show that they're right.", "quantities": [{"quantity": "adsorption energy, in eV", "methods_and_checks": ["Plane-wave PAW DFT, with one adsorbate in a periodic slab's cell. A learned potential proposed the poses, r²SCAN+rVV10 relaxed the best, and the other functionals took its lowest structure, which they relaxed again on metals and left as it was elsewhere, so another form may be lower in them. Each value is for the lowest structure found in which the adsorbate stays whole, counted from the clean slab and the free adsorbate, and is negative for binding. A member that reacted in every start, or in effect in its lowest structure, is missing. Reactions weren't searched for and no barrier was calculated, so a member with no remark on a lower product may be only metastable too. Members can also differ in their cell, as each one's coverage shows, and unlike surfaces in their slab's thickness and in how fully they're ended."], "members": [{"member": "bare monoclinic ZrO₂(001)", "note": "0.9 per nm²; P bonded to the surface's Zr at 2.91 Å; counted from a metastable form of the clean slab; its class is unchecked against measurements", "r²SCAN+rVV10": -0.88, "rev-vdW-DF2": -0.76, "RPBE-D3": -0.65, "HSE06-D3": -0.96, "ωB97M-V": -0.86}, {"member": "fluorinated monoclinic ZrO₂(001), with 7.5 bridging F per nm²", "note": "0.9 per nm²; P bonded to the surface's Zr at 2.88 Å; its class is unchecked against measurements", "r²SCAN+rVV10": -0.8, "rev-vdW-DF2": -0.7, "RPBE-D3": -0.64, "HSE06-D3": -0.88, "ωB97M-V": -0.79}, {"member": "hydroxylated monoclinic ZrO₂(001), with 7.5 bridging OH per nm²", "note": "0.9 per nm²; P bonded to the surface's Zr at 2.97 Å; its class is unchecked against measurements", "r²SCAN+rVV10": -0.53, "rev-vdW-DF2": -0.44, "RPBE-D3": -0.37, "HSE06-D3": -0.6, "ωB97M-V": -0.52}], "agreement": {"margin": 0.05, "all methods": {"on_each_member's_sign": {"agree": 3, "disagree": 0}, "on_each_pair's_order": {"agree": 2, "disagree": 0, "too_close_to_tell": 1}}, "rev-vdW-DF2 against r²SCAN+rVV10": {"on_each_member's_sign": {"agree": 3, "disagree": 0}, "on_each_pair's_order": {"agree": 3, "disagree": 0}, "mean_difference": 0.103, "mean_absolute_difference_as_percent_of_the_mean_size": 14.0, "mean_absolute_difference_in_changes_between_members_as_percent_of_their_mean_size": 8.6}, "RPBE-D3 against r²SCAN+rVV10": {"on_each_member's_sign": {"agree": 3, "disagree": 0}, "on_each_pair's_order": {"agree": 2, "disagree": 0, "too_close_to_tell": 1}, "mean_difference": 0.183, "mean_absolute_difference_as_percent_of_the_mean_size": 24.9, "mean_absolute_difference_in_changes_between_members_as_percent_of_their_mean_size": 20.0}, "HSE06-D3 against r²SCAN+rVV10": {"on_each_member's_sign": {"agree": 3, "disagree": 0}, "on_each_pair's_order": {"agree": 3, "disagree": 0}, "mean_difference": -0.0767, "mean_absolute_difference_as_percent_of_the_mean_size": 10.4, "mean_absolute_difference_in_changes_between_members_as_percent_of_their_mean_size": 2.9}, "ωB97M-V against r²SCAN+rVV10": {"on_each_member's_sign": {"agree": 3, "disagree": 0}, "on_each_pair's_order": {"agree": 3, "disagree": 0}, "mean_difference": 0.0133, "mean_absolute_difference_as_percent_of_the_mean_size": 1.8, "mean_absolute_difference_in_changes_between_members_as_percent_of_their_mean_size": 2.9}}}]}